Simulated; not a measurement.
{"formula": "La2Ga2Te", "space_group": "R-3m", "property": "Bader charges", "method": {"name": "r²SCAN+rVV10, with Bader's analysis of the density", "program": "our DFT code", "known_error": "In our tests on over 100 crystals, our DFT code's and VASP's mean charges of an element differed by 0.01 e in the median, and by about 0.3 e at most, in perchlorates, where our DFT code's match a calculation with all the electrons."}, "notes": ["A Bader charge is not an oxidation state: in a salt it's usually smaller, and in an alloy it also counts how the atoms share the space.", "Our own script averages the atoms' charges, and gives any maximum of the density on a bond between two like atoms of a non-metal or metalloid to those atoms.", "Electrons between the atoms, as in an electride, count as an atom's unless the density has a maximum there.", "The values leave out spin–orbit coupling."], "values": {"mean_charges_e": {"La": 1.49, "Ga": -0.84, "Te": -1.31}, "mean_basin_volumes_Å3": {"La": 24.1, "Ga": 24.7, "Te": 40.9}}, "structure": {"cell": {"a": 4.347, "c": 25.372}, "sites": [["La", "6c", 0, 0, 0.4149], ["Ga", "6c", 0, 0, 0.1776], ["Te", "3a", 0, 0, 0]], "relaxed_in": "r²SCAN+rVV10", "starting_structure": "a guess, made by putting other elements into another crystal's structure, and relaxing or resizing it with learned potentials"}, "ground_state": {"method": "r²SCAN+rVV10", "program": "our DFT code", "energy_above_hull_meV_per_atom": 0, "magnetic_order": "none"}, "run_times": {"this_property": ["Our DFT code, r²SCAN+rVV10 single point with Bader charges (5 atoms, 722 k-points): 22 s on 4 vCPUs (AMD EPYC)."]}}